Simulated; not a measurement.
{"film": "amorphous Ga–Zn oxide (Ga:Zn = 1:1)", "defect": "an oxygen vacancy", "series": "Oxygen vacancies in amorphous Ga–Zn oxide (Ga:Zn = 1:1), from site to site", "method": "Plane-wave PAW DFT in our DFT code, at the one k-point (¼, ¼, ¼) and at the film's own fixed lattice. r²SCAN found the structures, with the middle of a smooth cutoff at 330 eV in the searches and then at 540 eV. HSE06, DD-PBE0 and HISS are single points at those structures, at 510 eV. DD-PBE0 has 1/ε∞ = 0.306 of exact exchange, by the film's calculated ε∞, and HISS is a double range-separated hybrid. An even number of electrons was relaxed without spin, and then tested for a lower magnetic state in r²SCAN, but in the hybrids only at saddles with a narrow gap. \"HSE06, relaxed\" is no single point, but has each structure converged again in HSE06. At each charge DFT relaxed starting structures about the site, and for a full shell that stayed there a learned potential proposed more. The lowest form at the site was taken, which needn't be the lowest in the cell. Where hops were searched, it then settled, step by step, into any lower minimum that it reaches with its electrons kept, either over less than 0.2 eV or, if that minimum is no hop away, by a way no higher than its lowest hop. Values are for the settled form unless they say otherwise. A vacancy lies at that O site of the perfect film which is left over when all O are matched to those by the least movement, so it can move while trapped electrons stay on some of the same metals. An ionised one often settles at another site, and its main level then includes that move. Annealing, which wasn't done, would let an ionised one find lower sites and the glass close up further about it, and so raise its levels. A hop moves an O or H by over 1.5 Å to another site, or changes what an H is bonded to. It keeps any trapped electrons at every minimum and saddle on its way, and in r²SCAN has a barrier back of at least 0.15 eV. Its barrier is r²SCAN's highest saddle over the start, with no zero-point energy or correction for images. Where it has several, those within 0.1 eV of that one were tested too, and some lower ones, as where its prefactor is large. Its rate adds the waiting time over any of them that lengthens the wait by a quarter or more in some method. An untested one may still be the slowest. A rate is along that one way, and counts no time in any minimum but the start. A hop's end may fall further. A single hop may be undone, so these aren't the activation energies of diffusion. Climbing-image nudged elastic bands (NEBs) ran towards the likeliest neighbouring minima. A saddle was sought at each hump, and any that converged was relaxed down both sides, until saddles, or NEBs with no hump, joined the two ends, or a few rounds had run. The lowest hops found are given, with each sort of end in turn. Rates are from harmonic transition-state theory with quantum modes and no thermal expansion, times Skodje and Truhlar's tunnelling factor for a parabolic barrier. A prefactor is one saddle's rate divided by exp(−barrier/kT), so it includes the zero-point energy, which the barrier leaves out. Every method's rate has r²SCAN's prefactor, in which any other mode within 15 cm⁻¹ of zero counts as 15. The modes are the whole cell's, at the lower cutoff. Structures and charges are r²SCAN's. In, Ga and Zn count as bonded to O within 2.65, 2.35 and 2.5 Å, and to H within 2.45, 2.2 and 2.25. A bond to O is broken or made if it passes that by 0.15 Å on both sides. Coordinates are in Å from the O, the vacant site, the H or the middle of two H.", "film's_making": "The film is modelled by 8 cubic, periodic and stoichiometric cells of 162 atoms, with no surface and no hydrogen of their own. A learned potential cooled each from a melt, at 10 K/ps from 1,900 to 700 K, at no pressure. r²SCAN relaxed the cells to zero pressure, though a cube keeps a shear stress of about 1 GPa, and aged them: it put a vacancy (neutral, and +2) or a proton at each O, or a hydride beside each metal atom, relaxed, undid that and relaxed again, and kept any form that was over 0.04 eV lower with no O–O or metal–metal bond. A wider search can still find lower ones. A sputtered or ALD film isn't made so, and its structure may differ.", "known_errors": "At 34 sites r²SCAN's search was repeated with twice the effort and another seed. Of their 50 lowest barriers, 37 stayed within 0.05 eV. The rest moved by a median of 24%, and three several-fold, mostly as the defect began in another form. At the full cutoff and with opposite finite differences, 12 hops' r²SCAN prefactors moved by 0.08 of a decade (root mean square; 20%), but the harmonic approximation itself wasn't tested. Converged again in cells eight times as large, in r²SCAN at the lower cutoff, 61 barriers moved by 0.10 eV (root mean square; 12% of their mean), and most where the defect rearranges the film widely. Nine more had saddles whose filled level lay over r²SCAN's conduction edge or within 0.3 eV of it, and at least four of those ionised. Even with their electrons kept at the defect, the nine fell by 25% on average (17% in HSE06 at those structures), and two by over 75%. At the same structures, 31 r²SCAN barriers differed in VASP by 0.05 eV (root mean square; 6%). Against the RPA at the same structures, 36 barriers of defects with H were on average 12% lower in r²SCAN, and 7 to 8% in HSE06 and DD-PBE0, while HISS's scattered by 12%. For 24 of bare vacancies, the root mean square difference was 5% in HSE06 and DD-PBE0, 10% in r²SCAN and 14% in HISS. ", "lab_check": "We found no measured barrier or rate that is known to be this defect's, so these values are unchecked. Models of films' anneals and transistors' drift that were built on like calculations have missed their tests against measurements.", "cell": {"atoms": "Ga36 Zn36 O90", "side_Å": 12.61, "film's_density_g/cm³": 5.17}, "site": "cell 1, site 110 (GaZn3), an O that was chosen at random, apart from its cell's others", "charges": [{"charge": "+2", "start": {"vacant_O_site_in_the_perfect_film": {"its_metals_(and_how_many_O_each_has)": "Ga at 1.89 Å (4 O), Zn at 1.94 Å (4 O), Zn at 1.97 Å (4 O), Zn at 2.05 Å (4 O)", "Bader_charge_e": -1.29, "electron's_potential_energy_over_the_mean_at_O_eV": -0.49}}, "search": "13 relaxations at neighbouring places, 33 NEBs and 35 saddles", "hops": [{"hop": "the vacancy moves", "saddles_on_the_way": 1, "film's_change": {"furthest_move": "O by 2.29 Å", "move_over_0.5_Å": "7 O, 2 Zn and 1 Ga", "bonds_broken": "4 Ga–O and 4 Zn–O", "bonds_made": "1 Ga–O and 4 Zn–O"}, "saddle": {"its_unstable_mode_moves_most": "O", "moving_O's_metals": "Ga at 2.01 Å (4 O), Zn at 2.09 Å (4 O), Zn at 2.15 Å (5 O), Zn at 2.39 Å (5 O)", "atoms_within_3.5_Å_of_the_moving_O_xyz": "O 0.00 0.00 0.00; Ga -1.49 -0.13 1.35; Zn -1.31 -0.13 -1.62; Zn -0.01 2.10 0.46; Zn 1.82 -1.28 0.87; O -2.67 -0.27 -0.15; O -0.85 1.44 2.13; Zn 1.62 0.72 -2.29; Ga 0.51 -2.48 -1.58; O -1.30 -2.11 -1.82; O 1.40 -1.15 -2.51; O 2.31 0.23 2.11; O -1.98 2.44 -0.43; Zn 0.72 0.61 3.23; O 1.35 -3.15 -0.16", "imaginary_wavenumber_cm⁻¹": 43}, "end": {"metals_about_the_emptied_site": "Ga2Zn"}, "end_over_the_start_eV": {"r²SCAN": -0.46, "HSE06": -0.51, "DD-PBE0": -0.52, "HISS": -0.54, "HSE06, relaxed": -0.51}, "barrier_eV": {"r²SCAN": 0.62, "HSE06": 0.67, "DD-PBE0": 0.71, "HISS": 0.78, "HSE06, relaxed": 0.67}, "barrier's_range_across_methods": {"eV": 0.16, "percent_of_their_mean": 23}, "zero-point_change_eV": -0.03, "rates": {"100 °C": {"prefactor_THz": 3.6, "log10_of_the_rate_per_second": {"r²SCAN": 4.2, "HSE06": 3.5, "DD-PBE0": 3.0, "HISS": 2.0, "HSE06, relaxed": 3.5}, "range_in_decades": 2.2}, "250 °C": {"prefactor_THz": 3.2, "log10_of_the_rate_per_second": {"r²SCAN": 6.5, "HSE06": 6.0, "DD-PBE0": 5.7, "HISS": 5.0, "HSE06, relaxed": 6.0}, "range_in_decades": 1.5}, "400 °C": {"prefactor_THz": 3.0, "log10_of_the_rate_per_second": {"r²SCAN": 7.8, "HSE06": 7.5, "DD-PBE0": 7.2, "HISS": 6.6, "HSE06, relaxed": 7.5}, "range_in_decades": 1.2}}}, {"hop": "the vacancy moves", "saddles_on_the_way": 1, "film's_change": {"furthest_move": "O by 2.77 Å", "move_over_0.5_Å": "7 O, 3 Ga and 2 Zn", "bonds_broken": "5 Ga–O and 7 Zn–O", "bonds_made": "3 Ga–O and 7 Zn–O"}, "saddle": {"its_unstable_mode_moves_most": "O", "moving_O's_metals": "Ga at 1.90 Å (4 O), Zn at 1.99 Å (4 O), Ga at 2.01 Å (4 O)", "atoms_within_3.5_Å_of_the_moving_O_xyz": "O 0.00 0.00 0.00; Ga -1.74 0.75 -0.17; Zn -0.29 -1.22 -1.55; Ga 0.31 -1.09 1.66; Ga 0.51 2.24 -0.82; O 0.95 0.47 2.50; O -2.30 -0.39 -1.48; O -1.21 2.45 -0.48; Zn 2.32 1.02 1.24; O 1.61 -2.18 0.94; O -0.37 -0.31 -3.22; O -1.12 -1.73 2.53; O 2.21 2.51 -0.18; O 0.09 -3.08 -1.35; O -3.15 0.80 0.99", "imaginary_wavenumber_cm⁻¹": 56}, "end": {"metals_about_the_emptied_site": "Ga2Zn"}, "end_over_the_start_eV": {"r²SCAN": -1.5, "HSE06": -1.63, "DD-PBE0": -1.69, "HISS": -1.84, "HSE06, relaxed": -1.64}, "barrier_eV": {"r²SCAN": 0.85, "HSE06": 0.83, "DD-PBE0": 0.83, "HISS": 0.8, "HSE06, relaxed": 0.83}, "barrier's_range_across_methods": {"eV": 0.05, "percent_of_their_mean": 7}, "zero-point_change_eV": 0.01, "rates": {"100 °C": {"prefactor_THz": 7.4, "log10_of_the_rate_per_second": {"r²SCAN": 1.3, "HSE06": 1.7, "DD-PBE0": 1.7, "HISS": 2.1, "HSE06, relaxed": 1.6}, "range_in_decades": 0.7}, "250 °C": {"prefactor_THz": 8.6, "log10_of_the_rate_per_second": {"r²SCAN": 4.7, "HSE06": 5.0, "DD-PBE0": 4.9, "HISS": 5.2, "HSE06, relaxed": 4.9}, "range_in_decades": 0.5}, "400 °C": {"prefactor_THz": 9.1, "log10_of_the_rate_per_second": {"r²SCAN": 6.6, "HSE06": 6.8, "DD-PBE0": 6.8, "HISS": 7.0, "HSE06, relaxed": 6.7}, "range_in_decades": 0.4}}}, {"hop": "the vacancy moves", "saddles_on_the_way": 4, "film's_change": {"furthest_move": "O by 4.24 Å", "move_over_0.5_Å": "4 O and 3 Zn", "bonds_broken": "1 Ga–O and 7 Zn–O", "bonds_made": "5 Zn–O"}, "saddle": {"its_unstable_mode_moves_most": "O", "moving_O's_metals": "Zn at 1.90 Å (5 O), Zn at 1.92 Å (4 O), Zn at 2.13 Å (4 O), Zn at 2.30 Å (5 O)", "atoms_within_3.5_Å_of_the_moving_O_xyz": "O 0.00 0.00 0.00; Zn -0.80 1.46 0.91; Zn 0.89 0.05 -1.70; Zn 0.95 -1.61 1.01; Zn -1.70 -0.93 -1.25; O 0.30 -1.85 -1.79; O -0.86 -2.40 1.13; Zn 2.41 1.35 0.71; O -1.47 0.46 2.49; O 2.66 0.58 -1.13; O 0.93 2.20 1.81; Ga -2.13 -1.22 1.87; O -3.05 -0.92 0.21; O -2.62 1.90 0.06; Ga -0.45 -3.29 -0.67; O 2.68 -2.09 0.26", "imaginary_wavenumber_cm⁻¹": 113}, "end": {"metals_about_the_emptied_site": "Zn4"}, "end_over_the_start_eV": {"r²SCAN": 0.23, "HSE06": 0.15, "DD-PBE0": 0.08, "HISS": -0.07, "HSE06, relaxed": 0.14}, "barrier_eV": {"r²SCAN": 0.9, "HSE06": 0.92, "DD-PBE0": 0.95, "HISS": 1.05, "HSE06, relaxed": 0.92}, "barrier's_range_across_methods": {"eV": 0.15, "percent_of_their_mean": 16}, "zero-point_change_eV": -0.04, "rates": {"100 °C": {"prefactor_THz": 5.3, "log10_of_the_rate_per_second": {"r²SCAN": 0.6, "HSE06": 0.3, "DD-PBE0": -0.1, "HISS": -1.4, "HSE06, relaxed": 0.3}, "range_in_decades": 2.0}, "250 °C": {"prefactor_THz": 4.5, "log10_of_the_rate_per_second": {"r²SCAN": 4.0, "HSE06": 3.8, "DD-PBE0": 3.5, "HISS": 2.6, "HSE06, relaxed": 3.8}, "range_in_decades": 1.5}, "400 °C": {"prefactor_THz": 4.2, "log10_of_the_rate_per_second": {"r²SCAN": 5.9, "HSE06": 5.7, "DD-PBE0": 5.5, "HISS": 4.8, "HSE06, relaxed": 5.7}, "range_in_decades": 1.1}}}]}, {"charge": "0", "start": {"vacant_O_site_in_the_perfect_film": {"its_metals_(and_how_many_O_each_has)": "Ga at 1.89 Å (4 O), Zn at 1.94 Å (4 O), Zn at 1.97 Å (4 O), Zn at 2.05 Å (4 O)", "Bader_charge_e": -1.29, "electron's_potential_energy_over_the_mean_at_O_eV": -0.49}, "trapped_electrons": {"of_the_highest_filled_level": "Zn with 3 O has 13% (and gains 0.37 e), Zn with 3 O has 11% (and gains 0.37 e), Ga with 3 O has 11% (and gains 0.55 e)", "closest_of_those_metals": "Zn–Ga at 2.56 Å, against 2.95 in the perfect film"}}, "search": "14 relaxations at neighbouring places, 20 NEBs and 21 saddles", "hops": [{"hop": "the vacancy moves", "saddles_on_the_way": 1, "film's_change": {"furthest_move": "O by 1.85 Å", "move_over_0.5_Å": "6 O, 3 Ga and 1 Zn", "bonds_broken": "2 Ga–O and 3 Zn–O", "bonds_made": "4 Ga–O and 4 Zn–O"}, "saddle": {"its_unstable_mode_moves_most": "O", "moving_O's_metals": "Ga at 1.84 Å (4 O), Zn at 1.89 Å (4 O), Ga at 2.14 Å (4 O)", "atoms_within_3.5_Å_of_the_moving_O_xyz": "O 0.00 0.00 0.00; Ga -1.68 0.75 -0.13; Zn 0.28 -1.28 -1.37; Ga 0.76 1.91 -0.61; Zn 2.32 0.47 1.10; O -1.01 2.42 -0.34; O 1.06 0.18 2.67; Ga 0.57 -1.62 2.45; O -2.68 -0.18 -1.38; O -0.43 -0.49 -3.01; O 1.62 -2.45 1.21; Zn 2.94 0.06 -1.32; O -3.08 0.72 1.10; O 0.09 -3.21 -1.11; O 2.39 -1.89 -1.57", "imaginary_wavenumber_cm⁻¹": 80}, "end": {"trapped_electrons": {"of_the_highest_filled_level": "Zn with 3 O has 24% (and gains 0.55 e), Zn with 3 O has 22% (and gains 0.50 e)", "closest_of_those_metals": "Zn–Zn at 2.44 Å, against 3.09 in the perfect film"}, "metals_about_the_emptied_site": "Ga2Zn2"}, "end_over_the_start_eV": {"r²SCAN": 0.9, "HSE06": 0.99, "DD-PBE0": 1.08, "HISS": 1.27, "HSE06, relaxed": 1.01}, "barrier_eV": {"r²SCAN": 1.4, "HSE06": 1.5, "DD-PBE0": 1.6, "HISS": 1.84, "HSE06, relaxed": 1.52}, "barrier's_range_across_methods": {"eV": 0.44, "percent_of_their_mean": 28}, "zero-point_change_eV": -0.1, "rates": {"100 °C": {"prefactor_THz": 230.0, "log10_of_the_rate_per_second": {"r²SCAN": -4.6, "HSE06": -5.9, "DD-PBE0": -7.3, "HISS": -10.5, "HSE06, relaxed": -6.1}, "range_in_decades": 5.9}, "250 °C": {"prefactor_THz": 150.0, "log10_of_the_rate_per_second": {"r²SCAN": 0.6, "HSE06": -0.3, "DD-PBE0": -1.3, "HISS": -3.6, "HSE06, relaxed": -0.4}, "range_in_decades": 4.2}, "400 °C": {"prefactor_THz": 120.0, "log10_of_the_rate_per_second": {"r²SCAN": 3.6, "HSE06": 2.9, "DD-PBE0": 2.1, "HISS": 0.3, "HSE06, relaxed": 2.7}, "range_in_decades": 3.3}}}]}], "note_on_the_runs": "A run of rough relaxations has up to four, with the time of all and the steps of the longest.", "run_times": ["rough r²SCAN relaxations of a search, in our DFT code, 8 runs (161 atoms): 108 to 656 s each on 4 vCPUs (AMD EPYC).", "rough r²SCAN bands, with their saddles and descents, in our DFT code, 53 runs (161 atoms): 110 to 5,141 s each on 4 vCPUs (AMD EPYC, Intel Xeon).", "r²SCAN saddle search and single point, in our DFT code, 4 runs (161 atoms): 580 to 663 s each on 8 vCPUs (Intel Xeon).", "single points in HSE06, DD-PBE0, HISS, with the search for lower states, in our DFT code, 8 runs (161 atoms): 38 to 71 s each on one H100.", "HSE06 saddle search and single point, in our DFT code, 4 runs (161 atoms): 24 to 42 s each on one H100.", "r²SCAN relaxation and single point, in our DFT code, 4 runs (161 atoms): 542 to 836 s each on 8 vCPUs (Intel Xeon).", "HSE06 relaxation and single point, in our DFT code, 4 runs (161 atoms): 21 to 35 s each on one H100.", "the whole cell's rough r²SCAN force constants, by finite differences, in our DFT code, 6 runs (161 atoms): 148 to 225 s each on one H100."]}